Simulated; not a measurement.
{"formula": "Cu2Cr3AsS8", "space_group": "R-3m", "property": "Bader charges", "method": {"name": "r²SCAN, with Bader's analysis of the density", "program": "our DFT code", "known_error": "In our tests on over 100 crystals, our DFT code's and VASP's mean charges of an element differed by 0.01 e in the median, and by about 0.3 e at most, in perchlorates, where our DFT code's match a calculation with all the electrons."}, "notes": ["Sites are numbered by element in the order of the structure's list, and are given only where an element's atoms differ by 0.05 e or more.", "A Bader charge is not an oxidation state: in a salt it's usually smaller, and in an alloy it also counts how the atoms share the space.", "Our own script averages the atoms' charges, and gives any maximum of the density on a bond between two like atoms of a non-metal or metalloid to those atoms.", "Electrons between the atoms, as in an electride, count as an atom's unless the density has a maximum there.", "The remaining notes are on the crystal's structure and ground state.", "Without a U, r²SCAN can turn an insulating sulfide or selenide with moments into a metal, as r²SCAN did GaV₄S₈ in our tests, though most such metals had no gap in HSE06 either.", "r²SCAN can give a metal moments that are too large, or that the real one lacks, and can choose the wrong order."], "caution": "The crystal's structure or ground state is in some doubt; see the notes after the results.", "structure": {"cell": {"a": 6.96, "c": 17.375}, "sites": [["Cu", "6c", 0, 0, 0.3712], ["Cr", "9d", 0.5, 0, 0.5], ["As", "3a", 0, 0, 0], ["S", "6c", 0, 0, 0.2415], ["S", "18h", 0.1588, 0.8412, 0.088]], "relaxed_in": "r²SCAN", "starting_structure": "a guess, made by putting other elements into another crystal's structure, and relaxing or resizing it with learned potentials"}, "values": {"mean_charges_e": {"Cu": 0.63, "Cr": 1.4, "As": 1.05, "S": -0.81}, "charges_of_unlike_sites_e": {"S1": -0.91, "S2": -0.78}, "mean_basin_volumes_Å3": {"Cu": 13.6, "Cr": 9.5, "As": 13.3, "S": 21.8}}, "ground_state": {"method": "r²SCAN", "program": "our DFT code", "energy_above_hull_meV_per_atom": 0, "magnetic_order": "ferromagnetic", "kind_of_order_is_decided_in_this_method": false}, "notes_on_the_results": {"notes": ["The remaining notes are on the crystal's structure and ground state.", "The magnetic order is undecided, since the lowest states are too close to rank with confidence."]}, "run_times": {"this_property": ["Our DFT code, r²SCAN single point with Bader charges (14 atoms, 392 k-points, spin-polarised): 20 s on 16 vCPUs (AMD EPYC)."]}}